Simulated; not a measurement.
{"formula": "Rb2Se3O7", "space_group": "P-1", "property": "Bader charges", "method": {"name": "r²SCAN, with Bader's analysis of the density", "program": "our DFT code", "known_error": "In our tests on over 100 crystals, our DFT code's and VASP's mean charges of an element differed by 0.01 e in the median, and by about 0.3 e at most, in perchlorates, where our DFT code's match a calculation with all the electrons."}, "notes": ["Sites are numbered by element in the order of the structure's list, and are given only where an element's atoms differ by 0.05 e or more.", "A Bader charge is not an oxidation state: in a salt it's usually smaller, and in an alloy it also counts how the atoms share the space.", "Our own script averages the atoms' charges, and gives any maximum of the density on a bond between two like atoms of a non-metal or metalloid to those atoms.", "The remaining notes are on the crystal's structure and ground state.", "The gap in r²SCAN is typically 20 to 30% too narrow, by our tests."], "values": {"mean_charges_e": {"Rb": 0.9, "Se": 2.0, "O": -1.11}, "charges_of_unlike_sites_e": {"Se1": 1.98, "Se2": 2.04, "Se3": 1.99, "O1": -1.14, "O2": -1.06, "O3": -1.14, "O4": -1.12, "O5": -1.14, "O6": -1.07, "O7": -1.12}, "mean_basin_volumes_Å3": {"Rb": 27.0, "Se": 16.5, "O": 17.6}}, "structure": {"cell": {"a": 6.564, "b": 6.989, "c": 11.144, "alpha": 76.95, "beta": 74.26, "gamma": 72.25}, "sites": [["Rb", "2i", 0.0484, 0.3423, 0.3364], ["Rb", "2i", 0.3009, 0.385, 0.9356], ["Se", "2i", 0.1145, 0.8581, 0.2088], ["Se", "2i", 0.3761, 0.9409, 0.8189], ["Se", "2i", 0.4593, 0.2549, 0.5592], ["O", "2i", 0.05, 0.7066, 0.1385], ["O", "2i", 0.1331, 0.9043, 0.7942], ["O", "2i", 0.1997, 0.2906, 0.5574], ["O", "2i", 0.2959, 0.9628, 0.1028], ["O", "2i", 0.4566, 0.4003, 0.6585], ["O", "2i", 0.4808, 0.0108, 0.3412], ["O", "2i", 0.4884, 0.296, 0.1501]], "relaxed_in": "r²SCAN", "starting_structure": "a guess, made by putting other elements into another crystal's structure, and relaxing or resizing it with learned potentials"}, "ground_state": {"method": "r²SCAN", "program": "our DFT code", "energy_above_hull_meV_per_atom": 0, "magnetic_order": "none"}, "notes_on_the_results": {"notes": ["The basins leave out 2% of the cell, where the density is under 0.001 electrons per bohr³."]}, "run_times": {"this_property": ["Our DFT code, r²SCAN single point with Bader charges (24 atoms, 90 k-points): 27 s on 16 vCPUs (Intel Xeon)."]}}